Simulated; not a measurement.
{"material": "I4/m Ti₅Te₄(100) on P2₁/c Ba₂TiO₄(10-1)", "family": "metals on semiconductors and insulators", "design": {"substrate": "Ba2TiO4", "film": "Ti5Te4", "fit": 1}, "method": "One abrupt interface between two stoichiometric slabs in vacuum, at 0 K, with the film strained to the substrate. Indices are on the axes of each space group's standard setting. Each crystal was relaxed beforehand in r²SCAN+rVV10 in VASP. The learned potential PET-MAD ranked its faces and endings, and with D3 chose the arrangement, and but for magnetic metals and some other magnets set the film's thinning and inner displacements and each slab's far face, which DFT holds as they are. r²SCAN+rVV10 in our DFT code (PAW, 480 eV, dipole correction) relaxed up to 6 Å on each side of the interface, and the same atoms of each slab alone, for up to three pairs of endings. The values are those of the pair with the highest work of separation less the cost of its two cuts, which is the potential's less what the bare slabs gain in DFT. Band edges are those of the unstrained bulk crystals in HSE06, plus any spin–orbit shift from r²SCAN in VASP, lined up by the atoms' potentials in each slab's middle, and followed to the interface along any field there.", "check_against_measurements": {"summary": "The barriers were compared with published measurements on 249 pairs, whatever face was measured and with a pair's two barriers related by its measured gap, and were 0.45 eV off for electrons and 0.53 for holes (root mean square), with the largest misses on wide gaps. Their differences between two substrates under one metal beat predicting none, though for electrons only narrowly without the gaps of over 5 eV, but those between two metals on one substrate didn't: they were 0.44 eV off against 0.38, though 70% of those measured at 0.2 eV or more had the right sign. The works were compared with those of 62 pairs, mostly from liquid drops on ceramics or glass and then raised by 28% (the median by which the solid metals' calculated surface energies exceed their liquids' measured surface tensions), and were 0.76 J/m² too high on average, most of all on nitrides, SiC and diamond, and their differences were worse than predicting none (1.04 against 0.54 J/m²). The dipole is unchecked. Where two metals' barriers were calculated to differ by 0.65 eV or more, the measured difference was typically a third of that, so a ranking of metals is the calculation's, and may not hold in real contacts. The 25 electron barriers that were calculated at 0.6 eV or less, with 1.5 eV or more for holes, were 0.5 eV too low on average. About a fifth of the library was added after this comparison: most of its magnets, ordered alloys and semimetals, every crystal of over 24 atoms, and those with Pr, Nd or a noble gas. Eleven electron barriers with those metals, seven of them Cr's, were then 0.77 eV off, or 0.43 without Cr on BN, which was 2.2 eV too low. Three more were stopped unfinished.", "properties": {"electron barrier": {"bar": "missed, with an error in a change of substrate of 0.63 eV, against a bar of 0.40 and 1.31 for predicting no change", "least_change_taken_as_resolved": "0.65 eV"}, "hole barrier": {"bar": "missed, with an error in a change of substrate of 0.80 eV, against a bar of 0.40 and 1.71 for predicting no change", "least_change_taken_as_resolved": "0.8 eV"}}, "failed": {"a barrier's change between two metals on one substrate": "an error of 0.44 eV, against a bar of 0.40 and 0.38 for predicting no change", "work of separation": "an error in a change of 1.04 J/m², against a bar of 0.45 and 0.54 for predicting no change"}}, "known_limit": "Against measurements of liquid metals on crystals with a gap, this method's works of separation did worse than predicting no change. They are those of ideal, clean faces, and can be many times the measured ones, above all on diamond, SiC and nitrides.", "warnings": ["Only those faces of Ba₂TiO₄ that have small cells were tried, so it may have one of lower energy.", "Nothing tests how far the two crystals would react in time, or whether this interface could be grown. Other faces, endings or oxygen contents can give very different values."], "caution": "Some of these results are doubtful; see the notes after them.", "substrate": {"formula": "Ba2TiO4", "space_group": "P2_1/c", "lattice_lengths_A": [6.095, 7.654, 11.82], "face": "(10-1)", "cells_in_the_ending": 1, "outer_planes_before_relaxing": "O₂, O₂ at 1.2 Å, Ba₄Ti₂ at 1.5 Å, O₂ at 1.8 Å (the cut goes through a plane of O₄, and leaves it partly filled, with O₂)", "on_the_relaxed_bare_face": "each element's outermost atom lies at a depth of 0.0 Å for O, 0.5 Å for Ba and 1.2 Å for Ti", "hse06_gap_eV": 5.76, "r2scan_rvv10_gap_without_spin_orbit_coupling_eV": 4.77, "spin_orbit_coupling_included": true, "bare_ionisation_energy_eV": 6.06, "bare_electron_affinity_eV": 0.3}, "film": {"formula": "Ti5Te4", "space_group": "I4/m", "lattice_lengths_A": [10.152, 10.152, 3.738], "face": "(100)", "cells_in_the_ending": 1, "outer_planes_before_relaxing": "Te, Ti at 0.9 Å, Ti at 1.6 Å, Te at 2.2 Å", "on_the_relaxed_bare_face": "each element's outermost atom lies at a depth of 0.0 Å for Te and 1.1 Å for Ti", "note": "The lattice lengths are the unstrained crystal's, and the bare levels the strained film's.", "bare_work_function_eV": 3.85}, "fit": "2 cells of Ti₅Te₄(100) on 1 of Ba₂TiO₄(10-1), with [001] along [010], in 80.3 Å² and 138 atoms; the film is strained by +3.4% and +2.4% in the plane and −2.7% along its normal", "values": {"electron_barrier_eV": 2.15, "hole_barrier_eV": 3.62, "work_of_separation_J_per_m2": 0.94, "shortest_distance_across_A": 1.95, "interface_dipole_eV": 1.41}, "standard_errors": {}, "definitions": {"electron_barrier_eV": "The substrate's conduction edge less the Fermi level.", "hole_barrier_eV": "The Fermi level less the substrate's valence edge.", "work_of_separation_J_per_m2": "The energy to part the interface into two relaxed slabs, with the film still strained.", "shortest_distance_across_A": "The shortest distance between an atom of the substrate and one of the film.", "interface_dipole_eV": "How far joining raises the film's levels against the substrate's, from where a common vacuum level puts them."}, "search": ["the learned potential PET-MAD, with D3's dispersion, relaxed 32 placings, and has a work of separation of 0.95 J/m² for this one", "Ba₂TiO₄ ends, before relaxing and in one cell of its face, in O₂, O₂ at 1.2 Å, Ba₄Ti₂ at 1.5 Å, O₂ at 1.8 Å (the cut goes through a plane of O₄, and leaves it partly filled, with O₂)", "Ti₅Te₄ ends, before relaxing and in one cell of its face, in Te, Ti at 0.9 Å, Ti at 1.6 Å, Te at 2.2 Å"], "other_endings": [], "bonding": "shortest distance across 1.95 Å (Ti–O, the film's atom first); contacts within 1.17 times their covalent radii and 0.7 Å of both atoms' shortest: Ti–O 2.5 per nm² at 1.95–1.99 Å, Te–Ba 8.7 per nm² at 3.43–3.90 Å", "structure": {"cell_A": [[7.654, 0.0, 0.0], [0.0, 10.497, 0.0], [0.0, 0.0, 48.0]], "symbols": "O O O O Ba Ba Ti Ti Ba Ba O O O O O O O O Ba Ba Ti Ti Ba Ba O O O O O O O O Ba Ba Ti Ti Ba Ba O O O O O O O O Ba Ba Ti Ti Ba Ba O O O O O O O O Ba Ba Ti Ti Ba Ba O O O O O O O O Ba Ba Ti Ti Ba Ba O O O O Te Ti Ti Te Ti Te Ti Ti Te Te Ti Ti Te Ti Te Ti Ti Te Te Ti Ti Te Ti Te Ti Ti Te Te Ti Ti Te Ti Te Ti Ti Te Te Ti Ti Te Ti Te Ti Ti Te Te Ti Ti Te Ti Te Ti Ti Te", "substrate_atoms": 84, "positions_from_the_learned_potential_A": [[0.94, 0.41, 6.83], [4.83, 2.4, 6.95], [5.27, 5.27, 7.96], [3.7, 9.78, 7.55], [3.8, 7.31, 8.25], [6.05, 0.28, 7.78], [5.72, 3.52, 8.04], [1.97, 10.09, 8.05], [2.19, 2.6, 7.31], [0.02, 6.22, 8.48], [7.55, 3.46, 7.99], [1.31, 8.5, 8.62], [1.93, 0.83, 9.41], [5.3, 2.92, 9.7], [2.4, 5.77, 9.68], [5.89, 7.61, 9.74], [6.22, 10.44, 10.59], [7.56, 5.06, 10.9], [0.02, 2.29, 10.88], [4.98, 5.15, 11.05], [5.53, 8.81, 11.05], [1.67, 5.25, 11.24], [1.2, 8.9, 11.24], [3.81, 1.31, 11.26], [3.76, 8.92, 11.26], [2.44, 3.67, 11.69], [2.03, 6.48, 12.54], [6.31, 8.31, 12.64], [1.34, 0.73, 12.67], [5.62, 2.57, 12.77], [5.21, 5.36, 13.71], [3.91, 0.06, 13.97], [3.83, 7.77, 14.03], [6.45, 0.15, 14.08], [5.97, 3.74, 14.12], [2.14, 0.24, 14.24], [2.62, 3.82, 14.28], [0.0, 6.7, 14.32], [0.08, 3.91, 14.39], [1.38, 9.12, 14.64], [1.79, 1.41, 15.58], [5.17, 3.25, 15.68], [2.49, 6.16, 15.72], [5.86, 8.0, 15.82], [6.27, 0.29, 16.76], [7.57, 5.49, 17.01], [7.65, 2.7, 17.08], [5.03, 5.58, 17.12], [5.51, 9.17, 17.16], [1.69, 5.67, 17.28], [1.21, 9.25, 17.32], [3.82, 1.64, 17.37], [3.74, 9.34, 17.43], [2.44, 4.05, 17.69], [2.03, 6.84, 18.63], [6.31, 8.68, 18.72], [1.34, 1.09, 18.76], [5.62, 2.93, 18.86], [5.21, 5.73, 19.8], [3.9, 0.43, 20.28], [3.85, 8.07, 20.11], [6.48, 0.51, 20.06], [6.02, 4.14, 20.17], [2.1, 0.53, 20.31], [2.66, 4.26, 20.32], [7.64, 7.12, 20.51], [0.12, 4.35, 20.4], [1.41, 9.4, 20.72], [1.69, 1.69, 21.62], [5.38, 3.67, 21.8], [2.3, 6.59, 21.72], [5.66, 8.27, 22.47], [6.22, 0.61, 22.61], [0.04, 5.69, 23.39], [0.06, 3.01, 22.98], [5.15, 5.88, 23.59], [5.87, 9.67, 23.6], [1.87, 5.79, 23.32], [1.95, 9.04, 23.67], [3.91, 1.91, 22.91], [4.26, 10.01, 24.49], [2.6, 4.16, 23.12], [2.81, 6.82, 24.45], [7.3, 9.52, 24.78], [5.74, 0.64, 41.17], [7.65, 2.31, 40.0], [0.0, 10.09, 39.41], [5.74, 4.1, 38.98], [5.74, 1.27, 38.26], [5.74, 8.86, 37.77], [0.0, 3.23, 37.05], [0.0, 0.01, 36.48], [0.01, 5.89, 36.19], [5.74, 1.89, 35.47], [5.75, 7.72, 35.22], [5.75, 4.59, 34.62], [0.0, 9.35, 33.98], [0.0, 6.52, 33.38], [0.01, 3.69, 32.78], [5.74, 8.43, 32.13], [1.92, 5.31, 31.53], [5.75, 0.57, 31.22], [0.01, 7.14, 30.55], [7.65, 2.48, 30.28], [0.07, 9.8, 29.6], [5.74, 4.13, 28.99], [5.73, 1.19, 28.41], [5.71, 8.84, 27.81], [0.15, 2.89, 27.5], [7.42, 10.48, 26.44], [5.78, 2.29, 25.72], [1.92, 0.64, 41.17], [3.83, 2.31, 40.0], [3.83, 10.09, 39.41], [1.92, 4.1, 38.98], [1.92, 1.27, 38.26], [1.92, 8.86, 37.77], [3.83, 3.23, 37.05], [3.83, 0.01, 36.48], [3.83, 5.89, 36.19], [1.92, 1.89, 35.47], [1.92, 7.72, 35.22], [1.92, 4.59, 34.62], [3.83, 9.35, 33.98], [3.83, 6.52, 33.38], [3.83, 3.69, 32.78], [1.92, 8.43, 32.13], [5.74, 5.31, 31.53], [1.92, 0.61, 31.27], [3.82, 7.14, 30.56], [3.86, 2.46, 30.29], [3.78, 9.8, 29.63], [1.94, 4.15, 29.08], [1.94, 1.15, 28.49], [1.96, 8.94, 27.56], [3.69, 2.86, 27.44], [4.1, 0.07, 26.4], [1.87, 1.74, 25.66]], "relaxed_positions_A": [[0.94, 0.41, 6.83], [4.83, 2.4, 6.95], [5.27, 5.27, 7.96], [3.7, 9.78, 7.55], [3.8, 7.31, 8.25], [6.05, 0.28, 7.78], [5.72, 3.52, 8.04], [1.97, 10.09, 8.05], [2.19, 2.6, 7.31], [0.02, 6.22, 8.48], [7.55, 3.46, 7.99], [1.31, 8.5, 8.62], [1.93, 0.83, 9.41], [5.3, 2.92, 9.7], [2.4, 5.77, 9.68], [5.89, 7.61, 9.74], [6.22, 10.44, 10.59], [7.56, 5.06, 10.9], [0.02, 2.29, 10.88], [4.98, 5.15, 11.05], [5.53, 8.81, 11.05], [1.67, 5.25, 11.24], [1.2, 8.9, 11.24], [3.81, 1.31, 11.26], [3.76, 8.92, 11.26], [2.44, 3.67, 11.69], [2.03, 6.48, 12.54], [6.31, 8.31, 12.64], [1.34, 0.73, 12.67], [5.62, 2.57, 12.77], [5.21, 5.36, 13.71], [3.91, 0.06, 13.97], [3.83, 7.77, 14.03], [6.45, 0.15, 14.08], [5.97, 3.74, 14.12], [2.14, 0.24, 14.24], [2.62, 3.82, 14.28], [0.0, 6.7, 14.32], [0.08, 3.91, 14.39], [1.38, 9.12, 14.64], [1.79, 1.41, 15.58], [5.17, 3.25, 15.68], [2.49, 6.16, 15.72], [5.86, 8.0, 15.82], [6.27, 0.29, 16.76], [7.57, 5.49, 17.01], [7.65, 2.7, 17.08], [5.03, 5.58, 17.12], [5.51, 9.17, 17.16], [1.69, 5.67, 17.28], [1.21, 9.25, 17.32], [3.82, 1.64, 17.37], [3.74, 9.34, 17.43], [2.44, 4.05, 17.69], [2.03, 6.84, 18.63], [6.31, 8.68, 18.72], [1.34, 1.09, 18.76], [5.62, 2.93, 18.86], [5.15, 5.75, 19.72], [3.87, 0.45, 20.32], [3.85, 8.08, 20.17], [6.44, 0.58, 20.08], [5.98, 4.18, 20.15], [2.07, 0.55, 20.35], [2.65, 4.35, 20.35], [7.6, 7.15, 20.61], [0.08, 4.43, 20.47], [1.42, 9.41, 20.77], [1.61, 1.71, 21.63], [5.31, 3.59, 21.69], [2.28, 6.65, 21.73], [5.74, 8.43, 22.43], [6.26, 0.78, 22.6], [0.24, 5.98, 23.62], [-0.02, 3.2, 22.97], [5.66, 6.75, 24.7], [5.88, 9.83, 23.54], [2.05, 5.85, 23.36], [1.93, 9.0, 23.61], [3.85, 2.0, 22.92], [4.24, 10.0, 24.46], [2.44, 4.13, 23.05], [3.13, 6.84, 24.43], [7.22, 9.41, 24.78], [5.71, 0.59, 41.16], [7.63, 2.27, 39.99], [-0.03, 10.04, 39.4], [5.71, 4.05, 38.97], [5.72, 1.23, 38.25], [5.71, 8.81, 37.76], [-0.02, 3.19, 37.04], [-0.02, -0.04, 36.47], [-0.02, 5.85, 36.18], [5.71, 1.85, 35.46], [5.72, 7.68, 35.21], [5.72, 4.55, 34.61], [-0.02, 9.3, 33.97], [-0.02, 6.47, 33.37], [-0.02, 3.64, 32.77], [5.72, 8.38, 32.12], [1.89, 5.27, 31.52], [5.72, 0.46, 31.17], [-0.0, 7.08, 30.55], [7.53, 2.41, 30.26], [0.15, 9.72, 29.59], [5.71, 4.11, 28.93], [5.71, 1.17, 28.43], [5.66, 8.78, 27.84], [0.18, 2.79, 27.53], [7.35, 10.43, 26.43], [5.77, 2.23, 25.78], [1.89, 0.59, 41.16], [3.8, 2.27, 39.99], [3.8, 10.04, 39.4], [1.89, 4.05, 38.97], [1.89, 1.23, 38.25], [1.89, 8.81, 37.76], [3.8, 3.19, 37.04], [3.8, -0.04, 36.47], [3.8, 5.85, 36.18], [1.89, 1.85, 35.46], [1.89, 7.68, 35.21], [1.89, 4.55, 34.61], [3.8, 9.3, 33.97], [3.8, 6.47, 33.37], [3.8, 3.64, 32.77], [1.89, 8.38, 32.12], [5.72, 5.27, 31.52], [1.88, 0.61, 31.29], [3.78, 7.08, 30.56], [3.91, 2.39, 30.27], [3.63, 9.72, 29.63], [1.92, 4.05, 29.12], [1.9, 1.05, 28.47], [1.92, 8.86, 27.51], [3.61, 2.74, 27.47], [4.08, 0.04, 26.37], [1.81, 1.66, 25.66]], "largest_force_eV_per_A": 0.04}, "notes_on_the_results": {"warnings": ["Ba₂TiO₄'s bare levels, and so the dipole, are those of its partly filled plane, and may be far from a real surface's. So may the line-up, where the crystals hardly bond.", "The joined cell has rearranged, moving an atom of Ba in Ba₂TiO₄ by 1.8 Å, and another search could end elsewhere.", "Alone, the slab of Ba₂TiO₄ has rearranged, moving an atom of Ba by 1.3 Å. Its bare levels are that slab's, and the work is measured against it."]}, "run_times": ["structure search with the learned potential PET-MAD and D3 (138 atoms): 305 s on 16 vCPUs (AMD EPYC).", "r²SCAN+rVV10 potentials and edges of a bulk crystal in our DFT code (28 atoms): 15 s on 16 vCPUs (AMD EPYC).", "HSE06 band edges of a bulk crystal in our DFT code (28 atoms): 9 s on 60 vCPUs (AMD EPYC).", "r²SCAN+rVV10 relaxation of a slab in our DFT code, 3 runs (54 to 138 atoms): 64 to 925 s each on 16 vCPUs (AMD EPYC).", "r²SCAN+rVV10 single point of a slab in our DFT code, 3 runs (54 to 138 atoms): 53 to 508 s each on 16 vCPUs (AMD EPYC, Intel Xeon)."]}